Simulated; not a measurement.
{"material": "I4/mcm RbN₃(112) on I4/mmm Bi₂O₂Se(103)", "family": "junctions of semiconductors and insulators", "design": {"substrate": "Bi2O2Se", "film": "RbN3", "fit": 1}, "method": "One abrupt interface between two stoichiometric slabs in vacuum, at 0 K, with the film strained to the substrate. Indices are on the axes of each space group's standard setting. Each crystal was relaxed beforehand in r²SCAN+rVV10 in VASP. The learned potential PET-MAD ranked its faces and endings, and with D3 chose the arrangement, and but for magnetic metals and some other magnets set the film's thinning and inner displacements and each slab's far face, which DFT holds as they are. r²SCAN+rVV10 in our DFT code (PAW, 480 eV, dipole correction) relaxed up to 6 Å on each side of the interface, and the same atoms of each slab alone, for up to three pairs of endings. The values are those of the pair with the highest work of separation less the cost of its two cuts, which is the potential's less what the bare slabs gain in DFT. Band edges are those of the unstrained bulk crystals in HSE06, plus any spin–orbit shift, lined up by the atoms' potentials in each slab's middle, and followed to the interface along any field there. The spin–orbit shifts of Bi₂O₂Se are HSE06's own, on that build. They're how far the whole zone's edges move, against the mean potential, when the coupling is turned on. The spin–orbit shifts of RbN₃ are from r²SCAN in VASP.", "check_against_measurements": {"summary": "The valence offsets were compared with published measurements on 103 pairs, whatever face was measured, and the conduction offsets on 40, many of them derived from measured gaps. They were 0.91 and 0.93 eV off (root mean square). Half of the valence offsets were within 0.38 eV, but 19 missed by over 1 eV, and the worst by 3.9 eV. Sorted afterwards, those with a face that is said to be made neutral by a partly filled plane, or with a warning of a field, did no better than predicting no change, and those with a gap of over 6 eV were about 1.2 eV off. The work and the dipole are unchecked. About a fifth of the library was added after this comparison: most of its magnets, ordered alloys and semimetals, every crystal of over 24 atoms, and those with Pr, Nd or a noble gas.", "properties": {"valence offset": {"bar": "missed, with a mean error in a change of 0.92 eV, against a bar of 0.35 and 1.76 for predicting no change", "least_change_taken_as_resolved": "0.95 eV"}, "conduction offset": {"bar": "missed, with a mean error in a change of 0.70 eV, against a bar of 0.35 and 1.42 for predicting no change", "least_change_taken_as_resolved": "0.95 eV"}}}, "known_limit": "Our DFT code often warns that a k-mesh, which is shifted off Γ, lacks the crystal's symmetry. For 107 bulk crystals with that warning, the HSE06 gaps were within 0.1 eV of VASP's. Its effect on the slabs is untested.", "warnings": ["Nothing tests how far the two crystals would react in time, or whether this interface could be grown. Other faces, endings or oxygen contents can give very different values."], "caution": "Some of these results are doubtful; see the notes after them.", "substrate": {"formula": "Bi2O2Se", "space_group": "I4/mmm", "lattice_lengths_A": [3.884, 3.884, 12.224], "face": "(103)", "cells_in_the_ending": 1, "outer_planes_before_relaxing": "O, BiSe at 0.6 Å, Bi at 0.9 Å, O at 1.4 Å", "on_the_relaxed_bare_face": "each element's outermost atom lies at a depth of 0.0 Å for O, 0.6 Å for Bi and 0.8 Å for Se", "hse06_gap_eV": 0.86, "r2scan_rvv10_gap_without_spin_orbit_coupling_eV": 0.85, "spin_orbit_coupling_included": true, "bare_ionisation_energy_eV": 5.47, "bare_electron_affinity_eV": 4.62}, "film": {"formula": "RbN3", "space_group": "I4/mcm", "lattice_lengths_A": [6.255, 6.255, 7.357], "face": "(112)", "cells_in_the_ending": 1, "outer_planes_before_relaxing": "N, Rb₂N₄ at 0.8 Å, N at 1.5 Å, N at 2.8 Å", "on_the_relaxed_bare_face": "each element's outermost atom lies at a depth of 0.0 Å for N and 0.9 Å for Rb", "note": "The lattice lengths are the unstrained crystal's, and the bare levels the strained film's.", "hse06_gap_eV": 5.56, "r2scan_rvv10_gap_without_spin_orbit_coupling_eV": 4.67, "spin_orbit_coupling_included": true, "bare_ionisation_energy_eV": 5.65, "bare_electron_affinity_eV": 0.09}, "fit": "2 cells of RbN₃(112) on 3 of Bi₂O₂Se(103), with [3-1-1] along [3-3-1], in 98.4 Å² and 232 atoms; the film is strained by +1.3% and −4.5% in the plane and +1.5% along its normal", "values": {"valence_offset_eV": -0.96, "conduction_offset_eV": 3.75, "work_of_separation_J_per_m2": 0.45, "shortest_distance_across_A": 2.51, "interface_dipole_eV": -0.77, "alignment": "straddling (type I), with the lower conduction edge in Bi₂O₂Se and the higher valence edge in Bi₂O₂Se"}, "standard_errors": {}, "definitions": {"valence_offset_eV": "The film's valence edge less the substrate's.", "conduction_offset_eV": "The film's conduction edge less the substrate's.", "work_of_separation_J_per_m2": "The energy to part the interface into two relaxed slabs, with the film still strained.", "shortest_distance_across_A": "The shortest distance between an atom of the substrate and one of the film.", "interface_dipole_eV": "How far joining raises the film's levels against the substrate's, from where a common vacuum level puts them."}, "search": ["the learned potential PET-MAD, with D3's dispersion, relaxed 32 placings, and has a work of separation of 0.43 J/m² for this one", "Bi₂O₂Se ends, before relaxing and in one cell of its face, in O, BiSe at 0.6 Å, Bi at 0.9 Å, O at 1.4 Å", "RbN₃ ends, before relaxing and in one cell of its face, in N, Rb₂N₄ at 0.8 Å, N at 1.5 Å, N at 2.8 Å"], "other_endings": [], "bonding": "shortest distance across 2.51 Å (N–Bi, the film's atom first); contacts within 1.17 times their covalent radii and 0.7 Å of both atoms' shortest: N–Bi 1.0 per nm² at 2.51 Å, Rb–O 2.0 per nm² at 2.76–2.85 Å, Rb–Se 3.0 per nm² at 3.46–3.97 Å", "structure": {"cell_A": [[-5.827, -8.444, 0.0], [5.827, -8.444, 0.0], [0.0, 0.0, 56.0]], "symbols": "O Bi Se Bi O O Bi Se Bi O O Bi Se Bi O O Bi Se Bi O O Bi Se Bi O O Bi Se Bi O O Bi Se Bi O O Bi Se Bi O O Bi Se Bi O O Bi Se Bi O O Bi Se Bi O O Bi Se Bi O O Bi Se Bi O O Bi Se Bi O O Bi Se Bi O O Bi Se Bi O O Bi Se Bi O O Bi Se Bi O O Bi Se Bi O O Bi Se Bi O O Bi Se Bi O O Bi Se Bi O O Bi Se Bi O O Bi Se Bi O N Rb Rb N N N N N N Rb Rb N N N N N N Rb Rb N N N N N N Rb Rb N N N N N N Rb Rb N N N N N N Rb Rb N N N N N N Rb Rb N N N N N N Rb Rb N N N N N N Rb Rb N N N N N N Rb Rb N N N N N N Rb Rb N N N N N N Rb Rb N N N N N N Rb Rb N N N N N N Rb Rb N N N N N", "substrate_atoms": 120, "positions_from_the_learned_potential_A": [[-0.03, -1.76, 7.31], [-0.02, -4.0, 7.84], [-1.95, -6.45, 8.1], [3.8, -9.37, 8.14], [-1.96, -3.07, 8.65], [-0.01, -4.31, 10.03], [-0.0, -6.6, 10.44], [0.03, -0.81, 10.67], [-1.95, -3.46, 10.99], [-1.95, -5.65, 11.45], [-0.0, -7.04, 12.82], [3.88, -9.29, 13.35], [-0.0, -3.49, 13.52], [-1.94, -6.13, 13.69], [-1.94, -8.38, 14.22], [3.88, -9.72, 15.63], [-1.94, -3.53, 16.17], [-0.0, -6.17, 16.33], [-0.0, -0.36, 16.5], [-0.0, -2.62, 17.04], [-1.94, -3.96, 18.44], [-1.94, -6.21, 18.98], [3.88, -8.85, 19.14], [-0.0, -3.04, 19.31], [-0.0, -5.3, 19.85], [-1.94, -6.64, 21.25], [-0.0, -0.44, 21.79], [-1.94, -3.08, 21.96], [-0.0, -5.72, 22.12], [-0.0, -7.98, 22.66], [0.01, -0.89, 24.03], [0.04, -3.07, 24.5], [-2.02, -5.76, 24.87], [0.02, -8.47, 25.02], [3.89, -10.68, 25.42], [0.03, -3.49, 26.78], [0.17, -5.64, 27.19], [-1.93, -8.55, 27.45], [3.89, -10.91, 27.62], [-1.77, -4.85, 28.23], [-1.97, -10.2, 7.31], [-1.97, -12.44, 7.84], [1.93, -6.45, 8.1], [-3.96, -9.37, 8.14], [1.92, -3.07, 8.65], [-1.95, -12.75, 10.03], [3.88, -6.6, 10.44], [-1.92, -9.25, 10.67], [1.93, -3.46, 10.99], [1.93, -5.65, 11.45], [3.88, -7.04, 12.82], [-3.88, -9.29, 13.35], [-1.94, -11.93, 13.52], [1.94, -6.13, 13.69], [1.94, -8.38, 14.22], [-3.88, -9.72, 15.63], [1.94, -3.53, 16.17], [3.88, -6.17, 16.33], [-1.94, -8.81, 16.5], [-1.94, -11.06, 17.04], [1.94, -3.96, 18.44], [1.94, -6.21, 18.98], [-3.88, -8.85, 19.14], [-1.94, -11.49, 19.31], [-1.94, -13.74, 19.85], [1.94, -6.64, 21.25], [-1.94, -8.89, 21.79], [1.94, -3.08, 21.96], [3.88, -5.72, 22.12], [3.88, -7.98, 22.66], [-1.92, -9.37, 24.03], [-1.93, -11.61, 24.55], [1.89, -5.78, 24.75], [3.9, -8.35, 25.0], [-3.86, -10.69, 25.42], [-1.93, -11.99, 26.85], [-1.86, -14.16, 27.56], [1.97, -8.59, 27.42], [-3.86, -10.99, 27.67], [1.91, -4.84, 28.23], [1.91, -10.2, 7.31], [1.92, -12.44, 7.84], [-0.01, -14.9, 8.1], [-0.08, -9.37, 8.14], [-0.02, -11.51, 8.65], [1.93, -12.75, 10.03], [-3.89, -6.6, 10.44], [1.97, -9.25, 10.67], [-0.01, -11.91, 10.99], [-0.01, -14.09, 11.45], [-3.88, -7.04, 12.82], [-0.0, -9.29, 13.35], [1.94, -11.93, 13.52], [-0.0, -14.57, 13.69], [-0.0, -16.82, 14.22], [-0.0, -9.72, 15.63], [-0.0, -11.97, 16.17], [-3.88, -6.17, 16.33], [1.94, -8.81, 16.5], [1.94, -11.06, 17.04], [-0.0, -12.4, 18.44], [-0.0, -14.65, 18.98], [-0.0, -8.85, 19.14], [1.94, -11.49, 19.31], [1.94, -13.74, 19.85], [-0.0, -15.08, 21.25], [1.94, -8.89, 21.79], [-0.0, -11.53, 21.96], [-3.88, -5.72, 22.12], [-3.88, -7.98, 22.66], [1.94, -9.37, 24.02], [1.97, -11.57, 24.49], [-0.04, -14.25, 24.75], [-3.85, -8.42, 24.99], [0.02, -10.73, 25.44], [1.99, -12.0, 26.84], [-3.57, -5.7, 27.41], [-0.0, -0.17, 27.44], [0.07, -11.14, 27.64], [0.02, -13.27, 28.25], [0.89, -2.59, 48.69], [-3.06, -4.69, 48.25], [-3.06, -8.93, 48.25], [-0.12, -11.03, 48.12], [-0.14, -6.81, 48.17], [-0.14, -5.63, 48.19], [-0.14, -7.98, 48.15], [-1.15, -11.03, 47.53], [-2.71, -6.81, 46.18], [-0.67, -8.94, 45.34], [-0.66, -4.69, 45.35], [-3.58, -6.81, 45.38], [-3.58, -11.04, 45.38], [-3.58, -9.87, 45.39], [2.26, -3.77, 45.37], [-4.44, -6.82, 44.59], [-0.25, -11.04, 43.21], [1.75, -13.16, 42.45], [-4.07, -8.93, 42.45], [-1.16, -11.04, 42.45], [-1.16, -6.82, 42.45], [-1.16, -5.65, 42.47], [-1.15, -7.99, 42.43], [-2.06, -11.04, 41.69], [-3.69, -6.82, 40.34], [-1.69, -8.94, 39.58], [-1.68, -4.71, 39.58], [-4.6, -6.82, 39.58], [1.23, -2.6, 39.58], [-4.61, -9.88, 39.6], [1.23, -3.77, 39.56], [0.32, -6.82, 38.82], [-1.31, -11.04, 37.47], [0.69, -4.71, 36.71], [0.7, -8.93, 36.71], [-2.22, -11.04, 36.71], [-2.22, -6.82, 36.71], [-2.22, -5.65, 36.73], [-2.21, -7.99, 36.69], [-3.13, -11.04, 35.95], [-4.66, -6.82, 34.57], [-2.65, -8.98, 33.82], [-2.65, -4.67, 33.84], [0.18, -6.83, 33.79], [0.21, -11.02, 33.81], [0.27, -9.86, 33.65], [0.15, -12.19, 33.96], [-0.68, -6.84, 32.99], [-2.2, -11.15, 31.57], [-0.34, -4.79, 30.85], [-0.27, -8.88, 30.67], [-3.24, -11.09, 31.01], [-3.16, -6.9, 31.09], [-3.18, -5.72, 31.1], [-3.15, -8.07, 31.08], [1.55, -2.59, 30.47], [0.89, -11.03, 48.69], [2.76, -4.69, 48.25], [2.77, -8.93, 48.25], [-0.12, -2.58, 48.12], [-0.14, -15.25, 48.17], [-0.14, -14.08, 48.19], [-0.14, -16.43, 48.15], [-1.15, -2.59, 47.53], [3.12, -6.81, 46.18], [5.16, -8.94, 45.34], [-0.66, -13.14, 45.35], [2.25, -6.81, 45.38], [2.25, -11.04, 45.38], [2.25, -9.87, 45.39], [2.26, -12.22, 45.37], [1.39, -6.82, 44.59], [-0.25, -2.6, 43.21], [1.75, -4.71, 42.45], [1.76, -8.93, 42.45], [-1.16, -2.6, 42.45], [4.67, -6.82, 42.45], [-1.16, -14.1, 42.47], [4.68, -7.99, 42.43], [3.76, -11.04, 41.69], [2.13, -6.82, 40.34], [4.14, -8.94, 39.58], [-1.68, -13.15, 39.58], [1.23, -6.82, 39.58], [1.23, -11.04, 39.58], [1.22, -9.88, 39.6], [1.23, -12.21, 39.56], [0.32, -15.27, 38.82], [-1.31, -2.6, 37.47], [0.69, -13.16, 36.71], [-5.13, -8.93, 36.71], [3.61, -11.04, 36.71], [3.61, -6.82, 36.71], [3.6, -5.65, 36.73], [3.62, -7.99, 36.69], [2.7, -11.04, 35.95], [1.05, -6.83, 34.58], [3.11, -8.89, 33.79], [3.11, -4.76, 33.83], [0.24, -15.25, 33.85], [0.23, -2.59, 33.75], [0.2, -1.42, 33.78], [0.25, -3.77, 33.72], [-0.68, -15.24, 33.12], [3.61, -10.93, 31.56], [0.0, -13.07, 31.1], [-0.18, -0.3, 30.88], [2.71, -10.99, 30.81], [3.03, -6.86, 30.53], [3.9, -6.32, 29.94], [2.23, -7.39, 31.18], [1.82, -11.05, 30.04]], "relaxed_positions_A": [[-0.03, -1.76, 7.31], [-0.02, -4.0, 7.84], [-1.95, -6.45, 8.1], [3.8, -9.37, 8.14], [-1.96, -3.07, 8.65], [-0.01, -4.31, 10.03], [-0.0, -6.6, 10.44], [0.03, -0.81, 10.67], [-1.95, -3.46, 10.99], [-1.95, -5.65, 11.45], [0.0, -7.04, 12.82], [3.88, -9.29, 13.35], [0.0, -3.49, 13.52], [-1.94, -6.13, 13.69], [-1.94, -8.38, 14.22], [3.88, -9.72, 15.63], [-1.94, -3.53, 16.17], [0.0, -6.17, 16.33], [0.0, -0.36, 16.5], [0.0, -2.62, 17.04], [-1.94, -3.96, 18.44], [-1.94, -6.21, 18.98], [3.88, -8.85, 19.14], [0.0, -3.04, 19.31], [0.0, -5.3, 19.85], [-1.94, -6.64, 21.25], [0.0, -0.44, 21.79], [-1.94, -3.08, 21.96], [0.0, -5.72, 22.12], [0.0, -7.98, 22.66], [-0.0, -0.88, 24.04], [0.04, -3.05, 24.55], [-2.02, -5.76, 24.95], [0.01, -8.48, 25.0], [3.9, -10.65, 25.48], [0.09, -3.5, 26.79], [0.22, -5.62, 27.24], [-1.94, -8.54, 27.47], [3.88, -10.73, 27.65], [-1.63, -4.97, 28.34], [-1.97, -10.2, 7.31], [-1.97, -12.44, 7.84], [1.93, -6.45, 8.1], [-3.96, -9.37, 8.14], [1.92, -3.07, 8.65], [-1.95, -12.75, 10.03], [3.88, -6.6, 10.44], [-1.92, -9.25, 10.67], [1.93, -3.46, 10.99], [1.93, -5.65, 11.45], [3.88, -7.04, 12.82], [-3.88, -9.29, 13.35], [-1.94, -11.93, 13.52], [1.94, -6.13, 13.69], [1.94, -8.38, 14.22], [-3.88, -9.72, 15.63], [1.94, -3.53, 16.17], [3.88, -6.17, 16.33], [-1.94, -8.81, 16.5], [-1.94, -11.06, 17.04], [1.94, -3.96, 18.44], [1.94, -6.21, 18.98], [-3.88, -8.85, 19.14], [-1.94, -11.49, 19.31], [-1.94, -13.74, 19.85], [1.94, -6.64, 21.25], [-1.94, -8.89, 21.79], [1.94, -3.08, 21.96], [3.88, -5.72, 22.12], [3.88, -7.98, 22.66], [-1.91, -9.35, 24.05], [-1.92, -11.59, 24.57], [1.91, -5.79, 24.73], [3.9, -8.3, 24.94], [-3.85, -10.66, 25.42], [-1.93, -12.0, 26.82], [-1.88, -14.15, 27.58], [2.0, -8.63, 27.47], [-3.84, -10.96, 27.67], [1.96, -4.84, 28.31], [1.91, -10.2, 7.31], [1.92, -12.44, 7.84], [-0.01, -14.9, 8.1], [-0.08, -9.37, 8.14], [-0.02, -11.51, 8.65], [1.93, -12.75, 10.03], [-3.89, -6.6, 10.44], [1.97, -9.25, 10.67], [-0.01, -11.91, 10.99], [-0.01, -14.09, 11.45], [-3.88, -7.04, 12.82], [0.0, -9.29, 13.35], [1.94, -11.93, 13.52], [0.0, -14.57, 13.69], [0.0, -16.82, 14.22], [0.0, -9.72, 15.63], [0.0, -11.97, 16.17], [-3.88, -6.17, 16.33], [1.94, -8.81, 16.5], [1.94, -11.06, 17.04], [0.0, -12.4, 18.44], [0.0, -14.65, 18.98], [0.0, -8.85, 19.14], [1.94, -11.49, 19.31], [1.94, -13.74, 19.85], [0.0, -15.08, 21.25], [1.94, -8.89, 21.79], [0.0, -11.53, 21.96], [-3.88, -5.72, 22.12], [-3.88, -7.98, 22.66], [1.95, -9.35, 24.04], [1.99, -11.55, 24.56], [-0.04, -14.27, 24.75], [-3.87, -8.39, 24.97], [0.04, -10.73, 25.46], [2.0, -12.03, 26.89], [-3.38, -5.73, 27.5], [0.02, -0.2, 27.45], [0.08, -11.19, 27.68], [-0.1, -13.26, 28.36], [0.92, -2.61, 48.63], [-3.04, -4.72, 48.19], [-3.03, -8.95, 48.19], [-0.1, -11.06, 48.05], [-0.11, -6.83, 48.1], [-0.11, -5.66, 48.12], [-0.11, -8.01, 48.09], [-1.12, -11.06, 47.46], [-2.68, -6.84, 46.11], [-0.64, -8.96, 45.27], [-0.63, -4.72, 45.28], [-3.55, -6.84, 45.32], [-3.55, -11.07, 45.32], [-3.55, -9.89, 45.32], [2.28, -3.8, 45.31], [-4.42, -6.84, 44.53], [-0.22, -11.07, 43.14], [1.78, -13.18, 42.38], [-4.04, -8.96, 42.39], [-1.13, -11.07, 42.39], [-1.13, -6.85, 42.39], [-1.14, -5.68, 42.4], [-1.12, -8.02, 42.37], [-2.04, -11.07, 41.63], [-3.67, -6.85, 40.27], [-1.66, -8.96, 39.51], [-1.66, -4.74, 39.52], [-4.57, -6.85, 39.52], [1.25, -2.63, 39.52], [-4.58, -9.9, 39.53], [1.26, -3.79, 39.5], [0.34, -6.85, 38.76], [-1.28, -11.07, 37.4], [0.72, -4.74, 36.64], [0.73, -8.96, 36.65], [-2.19, -11.07, 36.64], [-2.19, -6.85, 36.64], [-2.2, -5.68, 36.66], [-2.19, -8.02, 36.63], [-3.1, -11.07, 35.89], [-4.64, -6.84, 34.53], [-2.65, -9.03, 33.79], [-2.67, -4.67, 33.78], [0.15, -6.84, 33.83], [0.22, -11.02, 33.77], [0.29, -9.86, 33.61], [0.14, -12.19, 33.94], [-0.75, -6.84, 33.08], [-2.19, -11.17, 31.56], [-0.32, -4.8, 30.87], [-0.3, -8.79, 30.7], [-3.24, -11.11, 31.03], [-3.18, -6.89, 31.07], [-3.19, -5.72, 31.01], [-3.17, -8.07, 31.13], [1.54, -2.59, 30.52], [0.92, -11.06, 48.63], [2.79, -4.72, 48.19], [2.79, -8.95, 48.19], [-0.1, -2.61, 48.05], [-0.11, -15.28, 48.1], [-0.11, -14.1, 48.12], [-0.11, -16.45, 48.09], [-1.12, -2.61, 47.46], [3.14, -6.84, 46.11], [5.19, -8.96, 45.27], [-0.63, -13.16, 45.28], [2.28, -6.84, 45.32], [2.28, -11.07, 45.32], [2.27, -9.89, 45.32], [2.28, -12.24, 45.31], [1.41, -6.84, 44.53], [-0.22, -2.63, 43.14], [1.78, -4.74, 42.38], [1.79, -8.96, 42.39], [-1.13, -2.63, 42.39], [4.7, -6.85, 42.39], [-1.14, -14.12, 42.4], [4.7, -8.02, 42.37], [3.79, -11.07, 41.63], [2.16, -6.85, 40.27], [4.16, -8.96, 39.51], [-1.66, -13.18, 39.52], [1.25, -6.85, 39.52], [1.25, -11.07, 39.52], [1.25, -9.9, 39.53], [1.26, -12.24, 39.5], [0.34, -15.29, 38.76], [-1.28, -2.63, 37.4], [0.72, -13.18, 36.64], [-5.1, -8.96, 36.65], [3.63, -11.07, 36.64], [3.64, -6.85, 36.64], [3.63, -5.68, 36.66], [3.64, -8.02, 36.63], [2.73, -11.07, 35.89], [1.06, -6.85, 34.58], [3.1, -8.89, 33.75], [3.07, -4.79, 33.76], [0.24, -15.28, 33.83], [0.21, -2.6, 33.76], [0.19, -1.42, 33.78], [0.23, -3.77, 33.73], [-0.7, -15.27, 33.13], [3.6, -10.9, 31.54], [-0.03, -13.14, 31.11], [-0.17, -0.32, 30.9], [2.65, -10.96, 30.85], [2.92, -6.72, 30.58], [3.9, -6.55, 29.94], [1.98, -6.9, 31.25], [1.71, -11.01, 30.14]], "largest_force_eV_per_A": 0.05}, "notes_on_the_results": {"warnings": ["The joined cell has rearranged, moving an atom of N in RbN₃ by 1.9 Å, and another search could end elsewhere.", "Alone, the slab of RbN₃ has rearranged, moving an atom of N by 1.7 Å, much as in the joined cell. Its bare levels are that slab's, and the work is measured against it.", "The comparison with measurements had no search of the whole zone, and took every spin–orbit shift from r²SCAN, so it doesn't test how the edges of Bi₂O₂Se are found here."]}, "run_times": ["structure search with the learned potential PET-MAD and D3 (232 atoms): 842 s on 16 vCPUs (AMD EPYC).", "r²SCAN+rVV10 potentials and edges of a bulk crystal in our DFT code, 2 runs (5 to 8 atoms): 5 to 7 s each on 16 vCPUs (AMD EPYC).", "HSE06 band edges of a bulk crystal in our DFT code, 2 runs (5 to 8 atoms): 6 to 7 s each on 16 vCPUs (AMD EPYC).", "r²SCAN+rVV10 relaxation of a slab in our DFT code, 3 runs (112 to 232 atoms): 92 to 1,168 s each on 16 vCPUs (Intel Xeon).", "r²SCAN+rVV10 single point of a slab in our DFT code, 3 runs (112 to 232 atoms): 32 to 376 s each on 16 vCPUs (Intel Xeon).", "HSE06 band edges of Bi₂O₂Se, at listed points and over the zone, in our DFT code (5 atoms): 14 s on 16 vCPUs (AMD EPYC).", "HSE06 band edges of Bi₂O₂Se over the zone, without and with spin–orbit coupling, each started from r²SCAN, in our DFT code (5 atoms): 34 s on 16 vCPUs (Intel Xeon).", "HSE06 band edges of RbN₃, at listed points and over the zone, in our DFT code (8 atoms): 10 s on 16 vCPUs (AMD EPYC)."]}